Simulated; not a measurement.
{"what": "One Ar atom of 25 eV hits fluorinated monoclinic HfO₂(-111), with 18.3 F per nm², after 2.3 exchanges per nm² of O for 2 F, along the normal, as an ion from a plasma would", "aimed_at": "point 1 of an evenly scattered sequence", "series": "Other records change one of the energy, the projectile, the angle, the aim and the surface.", "method": "Born–Oppenheimer dynamics on r²SCAN forces from plane-wave PAW DFT in VASP, at a cutoff of 400 eV, with the PAW files F_GW_new, Hf_sv_GW, O_GW_new and Ar_GW, the Γ point, Gaussian smearing of 0.08 eV and no dipole correction. Our script moved the atoms by velocity Verlet, with a varying time step. The slab was relaxed in r²SCAN, to forces of 0.04 eV/Å, and starts at rest, with no thermal or zero-point motion. The Ar arrives as a neutral atom with 25 eV far from the surface, and stands for an ion that has been neutralised on its way in. The atoms at the slab's back are on weak springs, with friction and a mass of at least 16 daltons, so that they take up the shock as a deep solid would. Atoms over 4.6 Å to the side of the first contact have a weaker friction, which takes up what would have spread sideways, unless the projectile has touched them or they're off their sites. Spin-polarised states are tried as atoms come loose. They're also tried every 70 steps while a bond is broken. From 177 fs on, up to 32 more trials come every four steps while a recoil of B, C, N, O, S, Se, Mo or W that has been torn from its bonds has no moment, or has come back with a high spin (when a lower one is tried), and up to 20 of them every ten steps while a bond is broken and there's no spin. A torn recoil counts as loose. If a trial's state is lower, and the atom or group that gains the moment is loose, that gets the difference back as motion, having been pulled back by too high a state. Otherwise the difference is lost. Whatever comes clear of the slab is taken out of the cell, and its energy is corrected for the rest of its way by calculating it and the slab apart. The run ends 60 fs after the last atom had 1 eV or was on its way out, or at a limit of time or steps. It goes on for up to 510 fs after the hardest collision while a halogen, or a projectile heavier than He, is driven in and most of the energy is potential, since it may then rebound. This one first stopped at 177 fs, and was continued in case a displaced atom had been slow only at its turning point. If a bond has changed, an atom other than H is over 2 Å from its place, or the slab has gained or lost an atom, it's then relaxed with its back held, which is a sudden quench.", "surface": "The slab was cut from the bulk crystal, with 3 trilayers, of which the lowest is held. Some of the top layer's O were each exchanged for two F, at places that were sought with the learned potential PET-MAD and ranked in r²SCAN+rVV10. That layer is an oxyfluoride, with about a quarter of the F below the surface. Its back has the same ending, which is held too. The modified layer is the lowest of 9,015 structures that a search on learned potentials tried, of which r²SCAN+rVV10 in our DFT code relaxed and ranked the best. It needn't be the form that a plasma leaves. The cell is Hf₃₆O₄₅F₅₄, over 131 Å², and 13.4 Å thick. Here only 45 atoms count as its back, and the rest are free. Before the impact, as judged by distance, 54 of the cell's 54 F atoms are already bonded to the host.", "known_errors": "This is one trajectory, and no yield or mean. The first collision changes smoothly with the aim and the energy, but what leaves and what damage stays can change wholly with a shift of a few tenths of an Å, as a real surface's vibrations would bring. The surface is undamaged, where one under a plasma is soon disordered. The electrons stay in their ground state, so an ion's neutralisation energy and any heating of the electrons are left out. Along the part of its path that lies no more than 1 Å outside the slab, Lindhard and Scharff's formula puts the projectile's loss to them at 2.1 eV (8% of its energy), which is only a rough guide for so slow an atom, and ignores the slab's gap, which should lessen it. The usual cells' sizes and frictions were tested with the learned potential NEP89 and a ZBL repulsion, on 780 impacts of Ar at 25 to 75 eV on 13 surfaces, against cells of about 800 to 1,500 atoms, which for the amorphous ones were wider but no deeper. The projectile's fate was the same in 97%, and the energy that it kept differed by a mean 0.4% of the impact's. Where either cell lost an atom off its top, both lost as many in about 70%. The counts of broken bonds differed by 28% of their mean. This sort of impact hasn't been checked against measurements.", "doubts": ["Some of these results are doubtful; see the notes after them."], "depths": "Depths count down from the host's top, which is the highest atom of its own elements in the slab at rest, outside any loose molecule, and are negative above that. Bonds are judged by distance.", "first_atoms_near_the_line_of_flight_in_r²SCAN": [{"atom": "F", "depth_Å": -1.01, "off_the_line_by_Å": 1.32, "bonded_to": "1 Hf", "its_shortest_bond_Å": 1.87, "Bader_charge_e": -0.63}, {"atom": "Hf", "depth_Å": 0.49, "off_the_line_by_Å": 0.56, "bonded_to": "1 O and 5 F", "its_shortest_bond_Å": 1.87, "Bader_charge_e": 2.74}, {"atom": "F", "depth_Å": -0.18, "off_the_line_by_Å": 1.86, "bonded_to": "2 Hf", "its_shortest_bond_Å": 2.04, "Bader_charge_e": -0.73}, {"atom": "F", "depth_Å": 1.41, "off_the_line_by_Å": 1.35, "bonded_to": "2 Hf", "its_shortest_bond_Å": 2.1, "Bader_charge_e": -0.74}], "outcome_in_r²SCAN": "The Ar is reflected, and keeps 11.26 eV (45.0% of its energy). Nothing else leaves within 545 fs. Once relaxed, atoms of the slab that have moved by over 1 Å: 2 F (the deepest began level with the host's top). The furthest move is 3.90 Å. Bonds between its remaining atoms that are broken: 1 Hf–F. New ones: none. That is only a rearrangement, within 0.2 eV of the untouched slab's energy.", "the_trajectory_in_r²SCAN": {"fs": 545, "steps": 210, "the_projectile's_greatest_depth_Å": -0.91, "its_closest_approaches_Å": {"F": 1.81, "Hf": 1.78}, "what_came_clear": [{"what": "Ar", "through": "the top", "clear_after_fs": 75, "kinetic_energy_far_away_eV": 11.26, "degrees_from_the_normal": 78, "turned_by_degrees": 102, "cost_of_the_rest_of_its_way_when_taken_out_eV": 0.03}], "greatest_kinetic_energy_of_one_of_the_slab's_atoms_eV": {"O": {"in_the_trajectory": 0.57, "from_a_head-on_collision_of_two_free_atoms": 20.42}, "Hf": {"in_the_trajectory": 3.86, "from_a_head-on_collision_of_two_free_atoms": 14.94}, "F": {"in_the_trajectory": 5.66, "from_a_head-on_collision_of_two_free_atoms": 21.84}}, "where_the_energy_is_at_the_end_eV": {"the_motion_of_all_that_left": 11.26, "the_motion_of_all_that_stayed": 3.96, "potential_energy": 5.64, "taken_up_by_friction": 5.17, "lost_by_the_total's_error": -1.03}, "some_steps": {"columns": ["fs", "the projectile's depth, Å", "its kinetic energy, eV", "its nearest atom, Å", "the slab's kinetic energy, eV", "the potential energy, eV"], "rows": [[1.2, -3.96, 25.02, "F 3.23", 0.0, -0.02], [7.1, -3.31, 24.9, "F 2.66", 0.0, 0.1], [13.0, -2.67, 23.84, "F 2.14", 0.04, 1.11], [19.0, -2.04, 20.03, "F 1.82", 1.01, 3.97], [26.9, -1.35, 13.53, "Hf 1.98", 5.38, 6.06], [32.9, -1.0, 6.57, "Hf 1.78", 7.24, 11.26], [38.1, -0.91, 7.88, "Hf 1.93", 9.04, 8.07], [47.1, -0.97, 10.98, "F 2.43", 8.4, 5.69], [56.0, -1.1, 11.23, "F 2.66", 6.74, 7.12], [64.8, -1.23, 11.29, "F 3.06", 5.88, 7.94], [73.6, -1.37, 11.29, "F 3.58", 5.76, 8.07], [114.3, null, null, null, 5.85, 8.02], [532.6, null, null, null, 4.42, 5.26]]}}, "the_hardest_collision": {"about": "The step with the greatest force on the projectile, before anything had left. Its potential energy counts from the slab at rest and the projectile far away, and is a single point in each method on r²SCAN's structures.", "fs": 32.9, "depth_Å": -1.0, "nearest_atom": "Hf", "distance_Å": 1.78, "r²SCAN_force_eV_per_Å": 36.9, "the_projectile's_kinetic_energy_eV": 6.57, "potential_energy_eV": {"r²SCAN": 11.26, "r²SCAN+rVV10": 11.1, "PBEsol": 10.77, "RPBE": 11.89}, "the_methods'_spread": "1.12 eV, which is 4% of the impact's energy"}, "afterwards": {"about": "The slab was relaxed in r²SCAN to forces of 0.07 eV/Å, which can leave a few tenths of an eV of strain. The lasting energy is that of this slab, and of each atom or group that was taken out, relaxed and at rest, over the untouched slab's and the free projectile's. The other methods' are single points on r²SCAN's structures.", "lasting_energy_eV (negative is downhill)": {"r²SCAN": 0.11, "r²SCAN+rVV10": 0.14, "PBEsol": 0.12, "RPBE": -0.19}, "methods_on_its_sign": "too near zero to tell", "starting_places_with_no_like_atom_within_1_Å": "2 F", "the_furthest_moves_of_over_1_Å": ["F from 1.68 1.89 -0.04 to -0.78 -0.98 0.94", "F from 2.08 4.36 0.77 to 2.42 3.13 -0.02"]}, "starting_structure": {"about": "36 atoms at and beneath the first contact, relaxed in r²SCAN. All places are in Cartesian Å, with x and y from the aim, and z from the host's top. The line of flight crosses x = y = 0 at z = 3.53.", "cell": [[11.87, 0.0, 0.0], [-4.945, 11.033, 0.0], [0.0, 0.0, 27.4]], "r²SCAN_gap_on_these_k-points_eV": 4.91, "atoms": ["F -0.45 4.07 1.54", "F 1.09 -0.75 1.01", "F 2.08 4.36 0.77", "F -0.65 1.74 0.18", "Hf 0.52 3.63 0.00", "F 1.68 1.89 -0.04", "Hf 0.52 0.21 -0.49", "F 3.83 0.30 -0.92", "F -2.39 -3.48 -1.02", "F -1.29 4.18 -1.02", "F -1.34 -0.17 -1.41", "F 0.61 -1.78 -1.46", "F -4.79 1.34 -1.56", "F 1.14 4.97 -1.57", "F -3.75 3.67 -1.96", "F 0.15 2.65 -2.12", "F -0.51 -4.65 -2.17", "O 1.51 0.36 -2.20", "F -3.41 -1.75 -2.57", "F 2.99 -1.78 -2.76", "Hf 3.85 0.15 -2.81", "Hf -2.36 -3.81 -2.89", "F 3.11 2.11 -2.91", "Hf -1.78 3.71 -2.97", "O -2.52 1.78 -2.99", "Hf -2.29 -0.14 -3.30", "F -1.08 -2.07 -3.33", "Hf 1.09 -1.46 -3.44", "Hf 1.26 1.99 -3.77", "F -0.28 0.30 -3.83", "O -4.26 0.15 -3.97", "O 1.23 -3.39 -4.10", "O 2.26 0.10 -4.38", "O -0.60 2.82 -4.52", "O -2.21 -0.63 -5.24", "O 0.57 -1.50 -5.62"]}, "notes_on_the_results": {"doubts": ["The total energy rose by up to 1.03 eV (4% of the impact's energy)."]}, "run_times": ["r²SCAN relaxation in VASP (135 atoms): 4,272 s on 32 vCPUs (AMD EPYC).", "single points of a free atom or molecule in VASP, in several spin states (r²SCAN) (1 atoms): 32 s on 16 vCPUs (AMD EPYC).", "a leg of a r²SCAN trajectory in VASP, 5 runs (136 atoms): 4,137 to 7,331 s each on 32 vCPUs (AMD EPYC, Intel Xeon).", "r²SCAN relaxation in VASP, after an impact, 2 runs (135 atoms): 3,156 to 7,337 s each on 32 vCPUs (AMD EPYC, Intel Xeon).", "single points in VASP (r²SCAN, r²SCAN+rVV10, PBEsol, RPBE), 3 runs (135 to 136 atoms): 464 to 1,076 s each on 32 vCPUs (AMD EPYC).", "single points of a free atom or molecule in VASP, in several spin states (r²SCAN, r²SCAN+rVV10, PBEsol, RPBE) (1 atoms): 54 s on 16 vCPUs (AMD EPYC).", "r²SCAN single point in VASP, with Bader's charges by critic2 (135 atoms): 321 s on 32 vCPUs (Intel Xeon)."]}